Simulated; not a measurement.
{"subject": "Segregation of Al to the Σ11 (113)[1-10] symmetric tilt boundary of Rh (fcc)", "series": ["Guests at the Σ11 (113)[1-10] symmetric tilt boundary of Rh (fcc), in which the guest changes", "Al at the grain boundaries of Rh (fcc), in which the boundary changes", "Al at the Σ11 (113)[1-10] symmetric tilt boundary of fcc metals, in which the host changes"], "method": "Plane-wave PAW r²SCAN, at a cutoff of 450 eV, with no spin–orbit coupling, zero-point energy or entropy. The periodic cell has 168 sites and one guest for every 0.84 nm² of the boundary, 8.9 Å from its images. Its size is fixed, and its second boundary, whose atoms are held, is 13.9 Å away. The learned potential PET-MAD proposed forms at the boundary from 19 starts. r²SCAN relaxed 4 of those forms, mostly the likeliest to be lowest. The perfect crystal, in a cell of 108 sites, was searched likewise. The starts had the guest both on sites and in holes, and an atom that it replaces goes to the perfect crystal. A guest beside a vacancy wasn't tried, and a large one may lie lower there. Relaxations ran to 0.015 eV/Å, looser than the program's default, on 5 k-points with a Gaussian smearing of 0.25 eV. Each energy is a single point on 24 k-points, at a smearing of 0.15 eV, with a search for lower electronic states, extrapolated to no smearing. In those the program solves a few k-points and interpolates to the rest, which isn't its default, and the search's trials take a coarser mesh. The other cells' meshes are about as dense. The other methods are such single points on r²SCAN's lowest structures, scaled to their own volume of Rh: PBEsol (360 eV, lengths × 0.9943) and RPBE (360 eV, lengths × 1.0142). Neighbours are an element's atoms up to 1.25 times as far as its nearest. A segregation energy is a form's energy less that of the guest's lowest form in the perfect crystal, so a negative one means that the boundary binds it. Whether the guest would dissolve or precipitate isn't tested.", "known_errors": "In our tests on 14 cases in metals, twice the area moved the lowest segregation energy by 0.04 eV on average (6% of the mean size, and at most 0.20 eV), and the change in the work of separation by 0.05 eV on average (5% of the mean size, and at most 0.39 eV). Harder searches on other potentials found a form over 0.05 eV lower, in the bulk or at the boundary, in none of 40 random cases, and on the faces in 1 of 40.", "lab_check": "This sort missed its lab check, of segregation energies in metals. Differences between guests' enthalpies in one metal were off by 0.43 eV, or 139% of their measured size. The median of three of our higher-energy boundaries stood for a polycrystal. Ours is the lowest site's energy at 0 K, while a measurement is made hot, and averages over many sites.", "clean_boundary": {"method": "r²SCAN", "crystal": "fcc", "sigma": 11, "disorientation_deg": 50.48, "energy_J_m2": 0.515, "excess_volume_A": 0.12, "work_of_separation_J_m2": 4.86, "roomiest_hole_radius_A": 2.05, "roomiest_hole_radius_in_the_bulk_A": 1.9, "repeat_in_coincidence_cells": 1, "found_by": "A search of 3,020 trials on interatomic potentials, ranked by the learned PET-MAD, varied the grains' slide, the boundary's number of atoms and its repeat, at the crystal's composition. r²SCAN relaxed the lowest candidates, and this is the lowest of those that ended soundly, or the simplest that ties with it."}, "in_the_perfect_crystal": [{"form": "in place of Rh", "r²SCAN": {"site_without_the_guest": {"neighbours": "12 Rh at a mean 2.69 Å", "Voronoi_volume_A3": 13.7}, "guest_to_neighbours_A": {"Rh": [2.68, 2.68, 2.68, 2.68, 2.68, 2.68, 2.68, 2.68, 2.68, 2.68, 2.68, 2.68]}, "guest_Voronoi_volume_A3": 13.6, "largest_move_of_the_host_A": 0.01, "guest_Bader_charge_e": 2.13}}], "at_the_boundary": [{"form": "in place of Rh, 1.3 Å from the plane", "such_places_per_nm2": 16.7, "r²SCAN": {"site_without_the_guest": {"neighbours": "11 Rh at a mean 2.67 Å", "Voronoi_volume_A3": 14.1}, "guest_to_neighbours_A": {"Rh": [2.49, 2.64, 2.64, 2.64, 2.64, 2.64, 2.69, 2.69, 2.72, 2.72, 2.75]}, "guest_Voronoi_volume_A3": 13.9, "largest_move_of_the_host_A": 0.05, "guest_Bader_charge_e": 2.09, "segregation_energy_eV": -0.1}}, {"form": "in place of Rh, 3.5 Å from the plane (the tightest site)", "such_places_per_nm2": 16.7, "r²SCAN": {"site_without_the_guest": {"neighbours": "12 Rh at a mean 2.68 Å", "Voronoi_volume_A3": 13.6}, "guest_to_neighbours_A": {"Rh": [2.65, 2.65, 2.66, 2.66, 2.66, 2.67, 2.67, 2.68, 2.68, 2.69, 2.69, 2.71]}, "guest_Voronoi_volume_A3": 13.5, "largest_move_of_the_host_A": 0.03, "guest_Bader_charge_e": 2.13, "segregation_energy_eV": 0.0}}, {"form": "in place of Rh, on the plane (the roomiest site)", "such_places_per_nm2": 8.35, "r²SCAN": {"site_without_the_guest": {"neighbours": "12 Rh at a mean 2.73 Å", "Voronoi_volume_A3": 14.5}, "guest_to_neighbours_A": {"Rh": [2.69, 2.69, 2.7, 2.7, 2.7, 2.7, 2.7, 2.7, 2.76, 2.76, 2.76, 2.77]}, "guest_Voronoi_volume_A3": 14.4, "largest_move_of_the_host_A": 0.02, "guest_Bader_charge_e": 2.02, "segregation_energy_eV": 0.02}}, {"form": "in place of Rh, 2.3 Å from the plane", "such_places_per_nm2": 16.7, "r²SCAN": {"site_without_the_guest": {"neighbours": "12 Rh at a mean 2.69 Å", "Voronoi_volume_A3": 13.8}, "guest_to_neighbours_A": {"Rh": [2.63, 2.64, 2.64, 2.68, 2.68, 2.69, 2.69, 2.7, 2.7, 2.71, 2.71, 2.72]}, "guest_Voronoi_volume_A3": 13.6, "largest_move_of_the_host_A": 0.03, "guest_Bader_charge_e": 2.11, "segregation_energy_eV": 0.06}}], "lowest_form": {"segregation_energy_eV": {"r²SCAN": -0.1, "PBEsol": -0.13, "RPBE": -0.1}, "agreement": "The methods agree on the sign. In r²SCAN, PBEsol and RPBE the boundary binds the guest. They span 0.03 eV, or 23% of the largest."}, "cohesion": {"method": "The cell is parted at the weakest cut that was found for the clean boundary (others may be as weak) by 13 Å of vacuum, with a dipole correction, and relaxed. The change in the work of separation is the guest's energy on the faces less that in its lowest form at the boundary (Rice and Wang's measure), so a positive one strengthens it and a negative one embrittles it. This is ideal brittle parting, with no plasticity, and it matters only as far as the guest gathers there. r²SCAN relaxed 4 of the potential's forms on the faces.", "lab_check": "This sort passed its lab check, of the sign of a guest's effect on cohesion in metals. Most of those measurements are loose, and the size of the change is unchecked.", "with_the_guest_in_its_lowest_form_on_or_just_under_either_face": {"form": "in place of Rh, in the outermost plane of a face", "r²SCAN": {"site_without_the_guest": {"neighbours": "7 Rh at a mean 2.63 Å"}, "guest_to_neighbours_A": {"Rh": [2.55, 2.55, 2.59, 2.59, 2.62, 2.68, 2.68]}, "largest_move_of_the_host_A": 0.04, "guest_Bader_charge_e": 1.62, "change_in_work_function_eV": -0.07, "segregation_energy_eV": -0.22}, "change_in_work_of_separation_eV_per_guest": {"r²SCAN": -0.12, "PBEsol": -0.23, "RPBE": -0.01}, "at_this_coverage": {"r²SCAN": {"J_m2": -0.02, "percent_of_the_clean_work": -0.5}}, "agreement": "In r²SCAN and PBEsol it lowers the work of separation of the boundary. In RPBE the value is within 0.05 eV of zero. They span 0.22 eV, or 96% of the largest."}, "with_the_guest_left_where_that_cut_finds_it": "the same form"}, "structure": {"about": "The lowest form at the boundary, relaxed in r²SCAN, in Å, from the guest outwards. The boundary is normal to z.", "cell": [[9.406, 4.457, 0.0], [0.0, 8.913, 0.0], [0.0, 0.0, 27.75]], "atoms": "Al 0.00 0.00 0.00; Rh 0.00 0.04 2.49; Rh 0.00 -2.42 -1.05; Rh -1.34 -0.40 -2.24; Rh 1.34 -0.40 -2.24; Rh -1.34 2.02 -1.05; Rh 1.34 2.02 -1.05; Rh 2.69 0.00 0.00; Rh -2.69 0.00 0.00; Rh 1.35 -2.00 1.25; Rh -1.36 -2.00 1.26; Rh 0.00 2.44 1.27; Rh 2.69 0.02 2.53; Rh -2.69 0.02 2.53; Rh 0.00 1.63 -3.37; Rh -2.68 -2.42 -1.06; Rh 2.68 -2.42 -1.06; Rh 2.69 2.43 1.26; Rh -2.69 2.43 1.26; Rh 0.00 -2.41 3.57; Rh -1.34 2.03 3.59; Rh 1.34 2.03 3.59; Rh 0.00 -0.80 -4.52; Rh -1.34 -2.83 -3.38; Rh 1.34 -2.83 -3.38; Rh -2.69 1.63 -3.38; Rh 2.69 1.63 -3.38; Rh 0.00 4.04 -2.24; Rh -4.03 -0.40 -2.24; Rh 4.03 -0.40 -2.24; Rh -4.03 2.03 -1.06; Rh 4.03 2.03 -1.06; Rh -1.35 -4.44 0.00; Rh 1.35 4.47 0.00; Rh 4.03 -2.02 1.26; Rh -4.03 -2.02 1.26; Rh 1.35 -0.41 4.77; Rh -1.35 -0.41 4.77; Rh -2.68 -2.42 3.59; Rh 2.68 -2.42 3.59; Rh -1.35 -4.44 2.53; Rh 1.34 4.47 2.53; Rh -2.69 -0.81 -4.54; Rh 2.70 -0.81 -4.54; Rh 2.69 4.06 -2.25; Rh -4.03 2.04 3.59; Rh 4.03 2.04 3.59; Rh -1.34 1.22 -5.67; Rh 1.34 1.22 -5.67; Rh -1.34 3.65 -4.53; Rh 1.35 3.65 -4.53; Rh -4.03 -2.83 -3.38; Rh -2.69 -4.85 -2.25; Rh -4.02 -4.44 0.00; Rh 4.02 4.47 0.00; Rh 0.00 1.63 5.91; Rh -4.03 -0.40 4.77; Rh 4.03 -0.40 4.77; Rh 0.00 4.05 4.77; Rh -4.03 -4.44 2.53; Rh 4.03 4.47 2.53; Rh 0.00 -3.24 -5.67; Rh 1.34 -2.83 5.91; Rh -1.34 -2.83 5.91; Rh -2.69 1.63 5.91; Rh 2.69 1.63 5.91; Rh 2.69 4.05 4.77; Rh 1.34 -1.21 -6.82; Rh -1.34 -1.21 -6.82; Rh -2.68 -3.24 -5.68; Rh -4.03 1.22 -5.67; Rh 4.03 1.22 -5.67; Rh 4.03 3.65 -4.53; Rh 0.00 -0.80 7.05; Rh -2.69 -4.86 4.77; Rh 0.00 3.24 -6.82; Rh -2.68 -0.80 7.05; Rh 2.69 -0.80 7.05; Rh -4.03 -2.83 5.91; Rh 0.00 0.81 -7.96; Rh -4.03 -1.21 -6.81; Rh 4.03 -1.21 -6.81; Rh 2.69 3.24 -6.82; Rh -4.03 -5.27 -4.53; Rh 4.03 6.08 -3.38; Rh -1.34 3.65 7.06; Rh 1.35 3.65 7.06; Rh -1.34 1.22 8.20; Rh 1.34 1.22 8.20; Rh -2.69 0.81 -7.96; Rh 2.69 0.81 -7.96; Rh 2.69 5.67 -5.68; Rh 0.00 -3.24 8.20; Rh -1.34 -3.65 -7.96; Rh 1.34 -3.65 -7.96; Rh 4.03 3.65 7.06; Rh -2.69 -3.24 8.20; Rh -4.03 1.22 8.20; Rh 4.03 1.22 8.20; Rh 0.00 -1.61 -9.10; Rh -2.69 -5.67 -6.82; Rh 4.03 6.09 5.91; Rh -1.34 -1.21 9.35; Rh 1.34 -1.21 9.35; Rh -2.69 -1.61 -9.10; Rh 2.69 -1.61 -9.10; Rh -1.34 2.84 -9.10; Rh 1.35 2.84 -9.10; Rh -4.03 -3.65 -7.96; Rh -4.03 -5.26 7.06; Rh 0.00 3.24 9.35; Rh 4.03 -1.21 9.34; Rh -4.03 -1.21 9.35; Rh 2.69 3.24 9.35; Rh 2.69 5.68 8.20; Rh 4.04 2.84 -9.10; Rh 4.03 5.27 -7.96; Rh -1.34 0.41 -10.28; Rh 1.34 0.41 -10.28; Rh 0.00 0.81 10.49; Rh -2.69 0.81 10.49; Rh 2.69 0.81 10.49; Rh -4.03 0.41 -10.28; Rh 0.00 -4.05 -10.28; Rh 4.03 0.41 -10.28; Rh -1.34 -3.64 10.49; Rh 1.34 -3.64 10.49; Rh -2.69 -5.67 9.35; Rh -2.69 -4.05 -10.28; Rh 0.00 2.42 -11.34; Rh -1.34 -2.03 -11.34; Rh 1.35 -2.03 -11.34; Rh -4.03 -6.07 -9.10; Rh 2.69 4.86 -10.28; Rh 0.00 -1.61 11.63; Rh -4.03 -3.64 10.49; Rh -2.68 2.42 -11.34; Rh 2.69 2.42 -11.34; Rh -2.69 -1.61 11.63; Rh 2.69 -1.61 11.63; Rh 1.34 2.84 11.63; Rh -1.34 2.84 11.63; Rh -4.03 -2.03 -11.34; Rh 4.03 -2.03 -11.34; Rh 4.03 5.27 10.49; Rh 0.00 0.00 -12.61; Rh 4.03 2.84 11.63; Rh 1.34 0.41 12.81; Rh -1.34 0.41 12.81; Rh -2.68 0.00 -12.61; Rh 2.69 0.00 -12.61; Rh -4.03 0.41 12.81; Rh 0.00 -4.05 12.81; Rh 4.03 0.41 12.81; Rh 1.35 4.45 -12.61; Rh -1.34 -4.46 -12.61; Rh -2.69 -4.05 12.81; Rh -4.03 -6.07 11.63; Rh 2.69 4.86 12.81; Rh 4.03 4.45 -12.61; Rh -4.03 -4.46 -12.61; Rh 0.00 2.42 13.87; Rh -1.34 -2.03 13.87; Rh 1.35 -2.03 13.87; Rh -2.68 2.42 13.87; Rh 2.69 2.42 13.87; Rh -4.03 -2.03 13.87; Rh 4.03 -2.03 13.87"}, "run_times": ["relaxations with the learned potential PET-MAD, which propose the guest's sites, 3 runs (108 to 168 atoms): 85 to 231 s each on 16 vCPUs (AMD EPYC).", "r²SCAN relaxation, 3 runs (108 to 109 atoms): 100 to 239 s each on 8 vCPUs (AMD EPYC).", "r²SCAN single point, with a search for lower electronic states, in the DFT code, 8 runs (108 to 168 atoms): 33 to 277 s each on one H200.", "r²SCAN single point, with a search for lower electronic states, in the DFT code (108 atoms): 384 s on 16 vCPUs (AMD EPYC).", "PBEsol stresses of the perfect crystal, for its lattice, in the DFT code (1 atoms): 6 s on 16 vCPUs (AMD EPYC).", "PBEsol single point, with a search for lower electronic states, in the DFT code, 2 runs (108 atoms): 144 to 187 s each on 8 vCPUs (AMD EPYC).", "RPBE stresses of the perfect crystal, for its lattice, in the DFT code (1 atoms): 5 s on 16 vCPUs (AMD EPYC).", "RPBE single point, with a search for lower electronic states, in the DFT code, 2 runs (108 atoms): 247 to 301 s each on 8 vCPUs (AMD EPYC).", "r²SCAN relaxation, 8 runs (168 to 169 atoms): 12 to 46 s each on one H200.", "r²SCAN relaxation, 4 runs (168 atoms): 158 to 280 s each on 16 vCPUs (AMD EPYC).", "r²SCAN single point, with a search for lower electronic states, in the DFT code (168 atoms): 72 s on one H100.", "PBEsol single point, with a search for lower electronic states, in the DFT code, 3 runs (168 atoms): 37 to 52 s each on one H200.", "PBEsol single point, with a search for lower electronic states, in the DFT code (168 atoms): 33 s on one H100.", "RPBE single point, with a search for lower electronic states, in the DFT code, 2 runs (168 atoms): 37 to 55 s each on one H200.", "RPBE single point, with a search for lower electronic states, in the DFT code, 2 runs (168 atoms): 42 to 52 s each on one H100."]}